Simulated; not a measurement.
{"formula": "Cs6OTe2", "space_group": "Fm-3m", "property": "effective masses", "method": {"name": "r²SCAN+rVV10 without spin–orbit coupling or phonons, as the bare bands' conductivity masses, averaged over each edge's carriers at 300 K", "program": "The DFT code and BoltzTraP2 26.3.1", "known_error": "In our tests against HSE06 with spin–orbit coupling, r²SCAN's mean masses were 8% off for the electrons of 12 semiconductors and 13% off for the holes of nine, which were mostly too light."}, "notes": ["The distance to the next band is the least at one k-point, among the states within 0.1 eV of the edge.", "Spin–orbit coupling on its heavy atoms can change the masses markedly.", "The remaining notes are on the crystal's structure and ground state.", "The gap in r²SCAN+rVV10 is typically 20 to 30% too narrow, by our tests.", "With spin–orbit coupling a gap in r²SCAN+rVV10 is usually too narrow, so it needn't be nearer the real one than the gap without."], "values": {"electron_mass_mₑ": 0.41, "electron_density_of_states_mass_mₑ": 0.39, "effective_density_of_conduction_states_at_300_K_per_cm3": 6.2e+18, "conduction_bottom_at": "Γ", "distance_to_the_next_conduction_band_eV": 0.5, "hole_mass_mₑ": 1.1, "hole_density_of_states_mass_mₑ": 2.0, "effective_density_of_valence_states_at_300_K_per_cm3": 7.3e+19, "valence_top_at": "Γ", "distance_to_the_next_valence_band_eV": 0.0}, "structure": {"cell": {"a": 11.398}, "sites": [["Cs", "24e", 0.2432, 0, 0], ["O", "4a", 0, 0, 0], ["Te", "8c", 0.25, 0.25, 0.25]], "relaxed_in": "r²SCAN+rVV10", "starting_structure": "a guess, made by putting other elements into another crystal's structure, and relaxing or resizing it with learned potentials"}, "ground_state": {"method": "r²SCAN+rVV10", "program": "dft", "energy_above_hull_meV_per_atom": 0, "magnetic_order": "none"}, "notes_on_the_results": {"notes": ["Three bands meet at the valence top, to within 5 meV."]}, "run_times": {"this_property": ["r²SCAN+rVV10 single point with band energies, 2 runs (9 atoms, 3×3×3 k-mesh): 5 s (bands at 10 k-points) and 12 s (bands at 20 k-points) on 4 vCPUs.", "r²SCAN+rVV10 single point with band energies, 4 runs (9 atoms, 3×3×3 k-mesh): from 5 s (bands at 66 k-points) to 16 s (bands at 320 k-points) on 16 vCPUs, summing to 40 s.", "BoltzTraP2, band interpolation and Boltzmann transport (9 atoms, 7 bands, 133 irreducible k-points): 8 s on 4 vCPUs (AMD EPYC).", "Together these used 12 vCPU-minutes."]}}